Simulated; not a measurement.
{"series": "added X (11.5 per nm², or 9/4 for each (1×1) cell of the unreconstructed face), on a rearranged form of bare C54-TiSi₂(001)", "what_changes": "the halogen X", "about": "These values are gathered from the members' own records, and the series may have further members that aren't given here. A pair of members is compared in the methods that have both. The methods disagree on it if two put it in opposite orders, each by more than any stated margin, and it's otherwise too close to tell if one is within that margin. Signs are counted likewise. A percentage is null where the mean size is within the margin. Agreement between methods doesn't show that they're right.", "quantities": [{"quantity": "the mean energy of 1/2 X₂(g) → X(surface), in eV", "methods_and_checks": ["r²SCAN+rVV10, on the lowest structures that a search on learned potentials and DFT's relaxations found. A mean or a change counts from the starting surface. RPBE and rev-vdW-DF2 are single points on the r²SCAN+rVV10 structures and lattice, and of those only rev-vdW-DF2 has dispersion. The cell keeps the untreated lattice, so a modified layer can be strained. Energies have no zero-point, thermal or spin–orbit terms, and none is a barrier. These values haven't been checked against measurements. The starting surface is a rearranged form, which a search with nothing added found below the surface as it was first made."], "members": [{"member": "F", "note": "Back bonds broken in the cell: 40. Added atoms that lie beneath a neighbour: 5. Atoms other than H, N, O, S and halogens that lie over 1.2 Å from the starting places that they best match: 11 Si (up to 3.6 Å; 3 lifted by over 1.5 Å, and at most 3.1) and 3 Ti (up to 4.4 Å). With so many moved, another matching of the atoms could give far fewer broken and new bonds. New bonds among the surface's own atoms: 2 Ti–Ti, 14 Si–Ti and 13 Si–Si.", "r²SCAN+rVV10": -4.43, "RPBE": -3.84, "rev-vdW-DF2": -4.16}, {"member": "Cl", "note": "Back bonds broken in the cell: 34. Added atoms that lie beneath a neighbour: 2. Atoms other than H, N, O, S and halogens that lie over 1.2 Å from the starting places that they best match: 8 Si (up to 5.0 Å; 2 lifted by over 1.5 Å, and at most 2.1) and 2 Ti (up to 5.7 Å; 2 lifted by over 1.5 Å, and at most 4.9). With so many moved, another matching of the atoms could give far fewer broken and new bonds. New bonds among the surface's own atoms: 6 Si–Ti and 15 Si–Si. These changes count from the rearranged start. Of the back bonds of the surface as it was first made it breaks fewer (33), so some may only undo that rearrangement.", "r²SCAN+rVV10": -2.24, "RPBE": -1.72, "rev-vdW-DF2": -2.07}, {"member": "Br", "note": "Back bonds broken in the cell: 32. Added atoms that lie beneath a neighbour: 2. Atoms other than H, N, O, S and halogens that lie over 1.2 Å from the starting places that they best match: 7 Si (up to 5.1 Å; 2 lifted by over 1.5 Å, and at most 2.2) and 2 Ti (up to 5.9 Å; 2 lifted by over 1.5 Å, and at most 5.3). With so many moved, another matching of the atoms could give far fewer broken and new bonds. New bonds among the surface's own atoms: 6 Si–Ti and 15 Si–Si.", "r²SCAN+rVV10": -1.84, "RPBE": -1.27, "rev-vdW-DF2": -1.69}, {"member": "I", "note": "Back bonds broken in the cell: 30. Added atoms that lie beneath a neighbour: 1. Atoms other than H, N, O, S and halogens that lie over 1.2 Å from the starting places that they best match: 8 Si (up to 4.9 Å; 3 lifted by over 1.5 Å, and at most 2.4) and 2 Ti (up to 6.9 Å; 2 lifted by over 1.5 Å, and at most 6.2). With so many moved, another matching of the atoms could give far fewer broken and new bonds. New bonds among the surface's own atoms: 5 Si–Ti and 11 Si–Si. Its own record lists a doubt.", "r²SCAN+rVV10": -1.32, "RPBE": -0.74, "rev-vdW-DF2": -1.24}], "agreement": {"margin": 0.03, "all methods": {"on_each_member's_sign": {"agree": 4, "disagree": 0}, "on_each_pair's_order": {"agree": 6, "disagree": 0}}, "RPBE against r²SCAN+rVV10": {"on_each_member's_sign": {"agree": 4, "disagree": 0}, "on_each_pair's_order": {"agree": 6, "disagree": 0}, "mean_difference": 0.565, "mean_absolute_difference_as_percent_of_the_mean_size": 23.0, "mean_absolute_difference_in_changes_between_members_as_percent_of_their_mean_size": 2.3}, "rev-vdW-DF2 against r²SCAN+rVV10": {"on_each_member's_sign": {"agree": 4, "disagree": 0}, "on_each_pair's_order": {"agree": 6, "disagree": 0}, "mean_difference": 0.168, "mean_absolute_difference_as_percent_of_the_mean_size": 6.8, "mean_absolute_difference_in_changes_between_members_as_percent_of_their_mean_size": 6.1}}}, {"quantity": "the change of the work function, in eV", "methods_and_checks": ["r²SCAN+rVV10, on the lowest structures that a search on learned potentials and DFT's relaxations found. A mean or a change counts from the starting surface. RPBE and rev-vdW-DF2 are single points on the r²SCAN+rVV10 structures and lattice, and of those only rev-vdW-DF2 has dispersion. The cell keeps the untreated lattice, so a modified layer can be strained. Energies have no zero-point, thermal or spin–orbit terms, and none is a barrier. These values haven't been checked against measurements. The starting surface is a rearranged form, which a search with nothing added found below the surface as it was first made. A rebuilt layer's shift of levels depends on the structure that its search ended in, which all the methods share. In 76 such layers a second search moved it by a mean 22% (0.24 eV) in r²SCAN+rVV10, and by up to 2 eV, with a change of sign. It moved 78 plain overlayers' shifts by a mean 4%, and seven of those by 0.05 to 0.5 eV."], "members": [{"member": "F", "r²SCAN+rVV10": 0.51, "RPBE": 0.53, "rev-vdW-DF2": 0.52}, {"member": "Cl", "r²SCAN+rVV10": 0.9, "RPBE": 0.93, "rev-vdW-DF2": 0.89}, {"member": "Br", "r²SCAN+rVV10": 0.77, "RPBE": 0.76, "rev-vdW-DF2": 0.72}, {"member": "I", "note": "Its own record lists a doubt.", "r²SCAN+rVV10": 0.7, "RPBE": 0.67, "rev-vdW-DF2": 0.63}], "agreement": {"margin": 0.03, "all methods": {"on_each_member's_sign": {"agree": 4, "disagree": 0}, "on_each_pair's_order": {"agree": 6, "disagree": 0}}, "RPBE against r²SCAN+rVV10": {"on_each_member's_sign": {"agree": 4, "disagree": 0}, "on_each_pair's_order": {"agree": 6, "disagree": 0}, "mean_difference": 0.0025, "mean_absolute_difference_as_percent_of_the_mean_size": 3.1, "mean_absolute_difference_in_changes_between_members_as_percent_of_their_mean_size": 16.9}, "rev-vdW-DF2 against r²SCAN+rVV10": {"on_each_member's_sign": {"agree": 4, "disagree": 0}, "on_each_pair's_order": {"agree": 6, "disagree": 0}, "mean_difference": -0.03, "mean_absolute_difference_as_percent_of_the_mean_size": 4.9, "mean_absolute_difference_in_changes_between_members_as_percent_of_their_mean_size": 22.6}}}, {"quantity": "the energy to take off TiX₄(g), in eV", "methods_and_checks": ["r²SCAN+rVV10. Each value is one local removal from the lowest structure that a search found, with ligands from within 5 Å. What stays behind was only relaxed, so a value is an upper bound, and can jump by several eV between members with the atom that was within reach and how well its hole heals. All the methods share those structures, so their agreement doesn't make such a jump a trend in etching. None has been checked against a measurement. RPBE and rev-vdW-DF2 are single points on the r²SCAN+rVV10 structures and lattice, and of those only rev-vdW-DF2 has dispersion. The cell keeps the untreated lattice, so a modified layer can be strained. Energies have no zero-point, thermal or spin–orbit terms, and none is a barrier."], "members": [{"member": "F", "note": "Bonds cut: 1 Ti–Ti, 6 Si–Ti, 4 Ti–F and 3 Si–F. It had 2 of its 4 ligands, but by the net change it left 1 of those behind, and took 3 from other atoms.", "r²SCAN+rVV10": 3.96, "RPBE": 1.69, "rev-vdW-DF2": 3.09}, {"member": "Cl", "note": "Bonds cut: 2 Ti–Cl. It had 4 of its 4 ligands already.", "r²SCAN+rVV10": 0.59, "RPBE": -0.62, "rev-vdW-DF2": 0.48}, {"member": "Br", "note": "Bonds cut: 2 Ti–Br. It had 4 of its 4 ligands already.", "r²SCAN+rVV10": 0.46, "RPBE": -1.06, "rev-vdW-DF2": 0.34}, {"member": "I", "note": "Bonds cut: 2 Ti–I. It had 4 of its 4 ligands already. Its own record lists a doubt.", "r²SCAN+rVV10": 0.66, "RPBE": -0.76, "rev-vdW-DF2": 0.71}], "agreement": {"margin": 0.03, "all methods": {"on_each_member's_sign": {"agree": 1, "disagree": 3}, "on_each_pair's_order": {"agree": 5, "disagree": 1}}, "RPBE against r²SCAN+rVV10": {"on_each_member's_sign": {"agree": 1, "disagree": 3}, "on_each_pair's_order": {"agree": 5, "disagree": 1}, "mean_difference": -1.6, "mean_absolute_difference_as_percent_of_the_mean_size": 113.2, "mean_absolute_difference_in_changes_between_members_as_percent_of_their_mean_size": 31.0}, "rev-vdW-DF2 against r²SCAN+rVV10": {"on_each_member's_sign": {"agree": 4, "disagree": 0}, "on_each_pair's_order": {"agree": 6, "disagree": 0}, "mean_difference": -0.263, "mean_absolute_difference_as_percent_of_the_mean_size": 20.3, "mean_absolute_difference_in_changes_between_members_as_percent_of_their_mean_size": 26.2}}}, {"quantity": "the energy to take off SiX₄(g), in eV", "methods_and_checks": ["r²SCAN+rVV10. Each value is one local removal from the lowest structure that a search found, with ligands from within 5 Å. What stays behind was only relaxed, so a value is an upper bound, and can jump by several eV between members with the atom that was within reach and how well its hole heals. All the methods share those structures, so their agreement doesn't make such a jump a trend in etching. None has been checked against a measurement. RPBE and rev-vdW-DF2 are single points on the r²SCAN+rVV10 structures and lattice, and of those only rev-vdW-DF2 has dispersion. The cell keeps the untreated lattice, so a modified layer can be strained. Energies have no zero-point, thermal or spin–orbit terms, and none is a barrier."], "members": [{"member": "F", "note": "Bonds cut: 1 Si–F and 1 Ti–F. It had 4 of its 4 ligands already.", "r²SCAN+rVV10": 0.66, "RPBE": -0.48, "rev-vdW-DF2": 0.35}, {"member": "Cl", "note": "Bonds cut: 1 Si–Si, 1 Ti–Cl and 1 Si–Cl. It had 3 of its 4 ligands, and took 1 from other atoms.", "r²SCAN+rVV10": 1.36, "RPBE": -0.03, "rev-vdW-DF2": 1.25}, {"member": "Br", "note": "Bonds cut: 1 Si–Si, 1 Ti–Br and 1 Si–Br. It had 3 of its 4 ligands, and took 1 from other atoms.", "r²SCAN+rVV10": 1.35, "RPBE": -0.44, "rev-vdW-DF2": 1.23}, {"member": "I", "note": "Bonds cut: 1 Si–Si and 1 Ti–I. It had 3 of its 4 ligands, and took 1 from other atoms. Its own record lists a doubt.", "r²SCAN+rVV10": 1.48, "RPBE": -0.59, "rev-vdW-DF2": 1.82}], "agreement": {"margin": 0.03, "all methods": {"on_each_member's_sign": {"agree": 0, "disagree": 3, "too_close_to_tell": 1}, "on_each_pair's_order": {"agree": 2, "disagree": 3, "too_close_to_tell": 1}}, "RPBE against r²SCAN+rVV10": {"on_each_member's_sign": {"agree": 0, "disagree": 3, "too_close_to_tell": 1}, "on_each_pair's_order": {"agree": 2, "disagree": 3, "too_close_to_tell": 1}, "mean_difference": -1.6, "mean_absolute_difference_as_percent_of_the_mean_size": 131.8, "mean_absolute_difference_in_changes_between_members_as_percent_of_their_mean_size": 129.1}, "rev-vdW-DF2 against r²SCAN+rVV10": {"on_each_member's_sign": {"agree": 4, "disagree": 0}, "on_each_pair's_order": {"agree": 5, "disagree": 0, "too_close_to_tell": 1}, "mean_difference": -0.05, "mean_absolute_difference_as_percent_of_the_mean_size": 18.1, "mean_absolute_difference_in_changes_between_members_as_percent_of_their_mean_size": 79.4}}}, {"quantity": "the energy to take off TiX₃(g), in eV", "methods_and_checks": ["r²SCAN+rVV10. Each value is one local removal from the lowest structure that a search found, with ligands from within 5 Å. What stays behind was only relaxed, so a value is an upper bound, and can jump by several eV between members with the atom that was within reach and how well its hole heals. All the methods share those structures, so their agreement doesn't make such a jump a trend in etching. None has been checked against a measurement. RPBE and rev-vdW-DF2 are single points on the r²SCAN+rVV10 structures and lattice, and of those only rev-vdW-DF2 has dispersion. The cell keeps the untreated lattice, so a modified layer can be strained. Energies have no zero-point, thermal or spin–orbit terms, and none is a barrier."], "members": [{"member": "Cl", "note": "Bonds cut: 2 Ti–Cl. It had 3 of its 3 ligands already.", "r²SCAN+rVV10": 2.04, "RPBE": 1.05, "rev-vdW-DF2": 2.09}, {"member": "Br", "note": "Bonds cut: 2 Ti–Br. It had 3 of its 3 ligands already.", "r²SCAN+rVV10": 1.85, "RPBE": 0.56, "rev-vdW-DF2": 2.02}, {"member": "I", "note": "Bonds cut: 2 Ti–I. It had 3 of its 3 ligands already. Its own record lists a doubt.", "r²SCAN+rVV10": 1.87, "RPBE": 1.03, "rev-vdW-DF2": 2.11}], "agreement": {"margin": 0.03, "all methods": {"on_each_member's_sign": {"agree": 3, "disagree": 0}, "on_each_pair's_order": {"agree": 1, "disagree": 0, "too_close_to_tell": 2}}, "RPBE against r²SCAN+rVV10": {"on_each_member's_sign": {"agree": 3, "disagree": 0}, "on_each_pair's_order": {"agree": 1, "disagree": 0, "too_close_to_tell": 2}, "mean_difference": -1.04, "mean_absolute_difference_as_percent_of_the_mean_size": 54.2, "mean_absolute_difference_in_changes_between_members_as_percent_of_their_mean_size": 236.8}, "rev-vdW-DF2 against r²SCAN+rVV10": {"on_each_member's_sign": {"agree": 3, "disagree": 0}, "on_each_pair's_order": {"agree": 1, "disagree": 0, "too_close_to_tell": 2}, "mean_difference": 0.153, "mean_absolute_difference_as_percent_of_the_mean_size": 8.0, "mean_absolute_difference_in_changes_between_members_as_percent_of_their_mean_size": 100.0}}}]}